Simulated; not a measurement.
{"series": "Adsorption of the fluoromethanes on Si₀.₅Ge₀.₅(100), with OH on each dimer's Si and H on its Ge, on alternate sides of the row", "what_changes": "the number of F", "about": "These values are gathered from the members' own records, and the series may have further members that aren't given here. A pair of members is compared in the methods that have both. The methods disagree on it if two put it in opposite orders, each by more than any stated margin, and it's otherwise too close to tell if one is within that margin. Signs are counted likewise. A percentage is null where the mean size is within the margin. Agreement between methods doesn't show that they're right.", "quantities": [{"quantity": "adsorption energy, in eV", "methods_and_checks": ["Plane-wave PAW DFT, with one adsorbate in a periodic slab's cell. A learned potential proposed the poses, r²SCAN+rVV10 relaxed the best, and the other functionals took its lowest structure, which they relaxed again on metals and left as it was elsewhere, so another form may be lower in them. Each value is for the lowest structure found in which the adsorbate stays whole, counted from the clean slab and the free adsorbate, and is negative for binding. A member that reacted in every start, or in effect in its lowest structure, is missing. Reactions weren't searched for and no barrier was calculated, so a member with no remark on a lower product may be only metastable too. Members can also differ in their cell, as each one's coverage shows, and unlike surfaces in their slab's thickness and in how fully they're ended."], "members": [{"member": "CH4", "note": "0.8 per nm²; no bond to the surface; its class is unchecked against measurements", "r²SCAN+rVV10": -0.17, "rev-vdW-DF2": -0.14, "RPBE-D3": -0.15, "HSE06-D3": -0.18, "ωB97M-V": -0.17}, {"member": "CHF3", "note": "0.8 per nm²; hydrogen-bonded; its class is unchecked against measurements", "r²SCAN+rVV10": -0.37, "rev-vdW-DF2": -0.28, "RPBE-D3": -0.22, "HSE06-D3": -0.28, "ωB97M-V": -0.37}, {"member": "CF4", "note": "0.8 per nm²; no bond to the surface; its class is unchecked against measurements", "r²SCAN+rVV10": -0.25, "rev-vdW-DF2": -0.17, "RPBE-D3": -0.12, "HSE06-D3": -0.16, "ωB97M-V": -0.24}], "agreement": {"margin": 0.05, "all methods": {"on_each_member's_sign": {"agree": 3, "disagree": 0}, "on_each_pair's_order": {"agree": 2, "disagree": 0, "too_close_to_tell": 1}}, "rev-vdW-DF2 against r²SCAN+rVV10": {"on_each_member's_sign": {"agree": 3, "disagree": 0}, "on_each_pair's_order": {"agree": 2, "disagree": 0, "too_close_to_tell": 1}, "mean_difference": 0.0667, "mean_absolute_difference_as_percent_of_the_mean_size": 25.3, "mean_absolute_difference_in_changes_between_members_as_percent_of_their_mean_size": 30.0}, "RPBE-D3 against r²SCAN+rVV10": {"on_each_member's_sign": {"agree": 3, "disagree": 0}, "on_each_pair's_order": {"agree": 2, "disagree": 0, "too_close_to_tell": 1}, "mean_difference": 0.1, "mean_absolute_difference_as_percent_of_the_mean_size": 38.0, "mean_absolute_difference_in_changes_between_members_as_percent_of_their_mean_size": 65.0}, "HSE06-D3 against r²SCAN+rVV10": {"on_each_member's_sign": {"agree": 3, "disagree": 0}, "on_each_pair's_order": {"agree": 2, "disagree": 0, "too_close_to_tell": 1}, "mean_difference": 0.0567, "mean_absolute_difference_as_percent_of_the_mean_size": 24.1, "mean_absolute_difference_in_changes_between_members_as_percent_of_their_mean_size": 50.0}, "ωB97M-V against r²SCAN+rVV10": {"on_each_member's_sign": {"agree": 3, "disagree": 0}, "on_each_pair's_order": {"agree": 3, "disagree": 0}, "mean_difference": 0.00333, "mean_absolute_difference_as_percent_of_the_mean_size": 1.3, "mean_absolute_difference_in_changes_between_members_as_percent_of_their_mean_size": 5.0}}}]}